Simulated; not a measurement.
{"formula": "Ra4Te3Se", "space_group": "Cmmm", "property": "electric field gradients and quadrupole couplings", "method": {"name": "r²SCAN+rVV10", "program": "dft", "known_error": "In our tests on 74 crystals, 83 quadrupole couplings of various elements lay typically 10% from the measured ones, and within 25% four times in five, though small ones can be far off."}, "notes": ["The gradients are for atoms at rest. Vzz is the tensor's principal value of largest size. A site's number counts its element's sites in the structure's order.", "Spin–orbit coupling is left out, which can move the gradients at and beside Te. In our tests it moved some heavy elements' by next to nothing, and Bi's in Bi₂Se₃ by over half.", "We haven't compared a gradient at Ra1 and Ra2 with measurement, so the known error doesn't cover it.", "The remaining notes are on the crystal's structure and ground state.", "Nearly all the compounds of Ra from which the hull is built are copies of like elements' compounds, so a missing competing phase is likelier than usual.", "The gap in r²SCAN+rVV10 is typically 20 to 30% too narrow, by our tests.", "With spin–orbit coupling a gap in r²SCAN+rVV10 is usually too narrow, so it needn't be nearer the real one than the gap without."], "caution": "Some of these results are doubtful; see the notes after them.", "values": {"sites": {"Ra1": {"Vzz_1e21_V_per_m2": -2.03, "asymmetry": 0.39, "Vzz_axis": "along b (towards a neighbouring Te)"}, "Ra2": {"Vzz_1e21_V_per_m2": 2.0, "asymmetry": 0.11, "Vzz_axis": "along b (along its bonds to Se and Te)"}, "Te1": {"Vzz_1e21_V_per_m2": -1.31, "asymmetry": 0.88}, "Te2": {"Vzz_1e21_V_per_m2": 1.68, "asymmetry": 0.9}, "Se": {"Vzz_1e21_V_per_m2": 0.79, "asymmetry": 0.81}}}, "structure": {"cell": {"a": 10.067, "b": 14.228, "c": 5.028}, "sites": [["Ra", "4g", 0.2404, 0, 0], ["Ra", "4j", 0, 0.2448, 0.5], ["Te", "2c", 0.5, 0, 0.5], ["Te", "4e", 0.25, 0.25, 0], ["Se", "2d", 0, 0, 0.5]], "relaxed_in": "r²SCAN+rVV10", "starting_structure": "a guess, made by putting other elements into another crystal's structure, with its cell estimated from like compounds, by learned potentials and a fit to DFT's volumes"}, "ground_state": {"method": "r²SCAN+rVV10", "program": "dft", "energy_above_hull_meV_per_atom": 14, "magnetic_order": "none"}, "notes_on_the_results": {"notes": ["Where the asymmetry is near 1, Vzz's sign and axis say little."]}, "run_times": {"this_property": ["r²SCAN+rVV10 single point with electric field gradients (8 atoms, 120 k-points): 51 s on 4 vCPUs (Intel Xeon)."]}}